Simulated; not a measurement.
{"formula": "ScVN2", "space_group": "P6_3/mmc", "property": "orbital make-up of the electronic states", "method": {"name": "r²SCAN, with Löwdin's projections of the states", "program": "our DFT code", "known_error": "In our tests on 61 crystals, our DFT code and VASP agreed within 0.05 eV on a centre and 1 point on a share nine times in ten, but another choice of orbitals often changes a share by 10 to 60% of itself, and typically moves a centre by 0.1 eV, or by 0.3 for an early metal's d and 0.7 for a metal's p."}, "notes": ["Our DFT code projects the states on free atoms' orbitals, made orthogonal by Löwdin's method, and our own script averages over energy, so counts and shares are approximate.", "A shell's centre is the mean energy of the middle 80% of its filled states, over all its element's atoms, and its marks are the means around their 10% and 90% points. Its count includes its share of the bonds, so a formally empty shell has one too.", "What a shell has below the lowest energy that is counted, as in the 2s bands of N, O and F, is left out, so its count can be short.", "Energies are from the valence-band top, and states are counted down to −12 eV. A shell may have gaps between its marks, so its centre is a mean and needn't be a level. Weight in a distant band can pull a mark far out, and the centre too.", "The shares of the highest filled and the lowest empty state are means over any states that are degenerate with them. Those within 0.3 eV can differ, since a flatter band nearby can outweigh that state.", "The rest of the states lies in shells that aren't named, such as most elements' outer s, or in no orbital, as between the atoms. Most metals' empty p shells aren't projected on, so their neighbours' counts and shares take in part of that weight.", "The d shell of Sc is wide enough to take in part of the neighbours' states, so its weight in the filled states can be too high."], "caution": "The crystal's structure or ground state is in some doubt; see the notes after the results.", "structure": {"cell": {"a": 2.96, "c": 10.203}, "sites": [["Sc", "2a", 0, 0, 0], ["V", "2c", "1/3", "2/3", 0.25], ["N", "4f", "1/3", "2/3", 0.6305]], "relaxed_in": "r²SCAN", "starting_structure": "a guess, made by putting other elements into another crystal's structure, and relaxing or resizing it with learned potentials"}, "values": {"filled_shells": {"Sc 3d": {"electrons_per_atom": 1.5, "centre_eV": -4.85, "lower_mark_eV": -6.9, "upper_mark_eV": -2.3}, "V 3d": {"electrons_per_atom": 3.5, "centre_eV": -3.38, "lower_mark_eV": -6.4, "upper_mark_eV": -1.0}, "N 2p": {"electrons_per_atom": 4.1, "centre_eV": -5.18, "lower_mark_eV": -6.9, "upper_mark_eV": -3.4}}, "shares_within_0.3_eV_of_the_valence_band_top_percent": {"V 3d": 71, "N 2p": 17, "Sc 3d": 8, "the rest": 4}, "shares_within_0.3_eV_of_the_conduction_band_bottom_percent": {"V 3d": 69, "Sc 3d": 22, "N 2p": 8, "the rest": 1}, "shares_of_the_highest_filled_state_percent": {"V 3d": 74, "N 2p": 21, "the rest": 5}, "shares_of_the_lowest_empty_state_percent": {"V 3d": 58, "Sc 3d": 35, "N 2p": 6, "the rest": 1}}, "ground_state": {"method": "r²SCAN", "program": "our DFT code", "energy_above_hull_meV_per_atom": 70, "magnetic_order": "none"}, "notes_on_the_results": {"notes": ["The remaining notes are on the crystal's structure and ground state.", "In r²SCAN, a gap as narrow as this crystal's is often half the real one, or less."]}, "run_times": {"this_property": ["Our DFT code, r²SCAN single point with density of states (8 atoms, 784 k-points, 2,904-point k-mesh for the density of states): 19 s on 4 vCPUs (AMD EPYC)."]}}